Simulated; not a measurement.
{"material": "PtCu3", "structure_type": "space group Pm-3m", "space_group": "Pm-3m (221)", "method": "Plane-wave PAW DFT in our DFT code, on a perfect, fully ordered crystal. r²SCAN, PBEsol and RPBE each relaxed it at 0 K within its space group, and searched its primitive cell for a lower electronic or magnetic state. Each keeps its own lattice. The main method is r²SCAN, whose lattice and moments any further method takes, with no such search. Spin–orbit coupling is left out unless it's named. The values are thermal means at 295 K over the interpolated bands' Fermi surface, of both spins. ρλ is the resistivity times the mean free path if every state has the same path, and at equal specularity and reflection a lower one usually means that walls and grain boundaries cost less. Its mean is that of the mean conductivity. The ballistic conductance is per area of the named plane. Sheets are counted in the double-zone scheme where the space group sticks bands together. VASP's values are at 0 K, by linear tetrahedra on its own bands. These values have no lab check of their own.", "conventional_cell_by_method": {"r²SCAN": {"a_A": 3.6837}, "PBEsol": {"a_A": 3.6669}, "RPBE": {"a_A": 3.7635}}, "primitive_cell_in_r²SCAN": {"vectors_A": [[3.6837, 0.0, 0.0], [0.0, 3.6837, 0.0], [0.0, 0.0, 3.6837]], "fractional_sites": [["Pt", 0.0, 0.0, 0.0], ["Cu", 0.0, 0.5, 0.5], ["Cu", 0.5, 0.0, 0.5], ["Cu", 0.5, 0.5, 0.0]]}, "by_method": {"r²SCAN": {"rho_lambda_1e-16_ohm_m2": 8.81, "ballistic_conductance_1e15_S_m2": {"(001)": 0.802, "(110)": 0.872, "(111)": 0.878, "mean over all planes": 0.851}, "area_of_both_spins_per_A2": 34.7, "mean_speed_1e5_m_s": 8.35, "states_per_eV_and_atom": 0.396}, "PBEsol": {"rho_lambda_1e-16_ohm_m2": 8.64, "ballistic_conductance_1e15_S_m2": {"(001)": 0.819, "(110)": 0.888, "(111)": 0.892, "mean over all planes": 0.868}, "area_of_both_spins_per_A2": 35.4, "mean_speed_1e5_m_s": 7.73, "states_per_eV_and_atom": 0.449}, "RPBE": {"rho_lambda_1e-16_ohm_m2": 9.19, "ballistic_conductance_1e15_S_m2": {"(001)": 0.771, "(110)": 0.837, "(111)": 0.843, "mean over all planes": 0.816}, "area_of_both_spins_per_A2": 33.3, "mean_speed_1e5_m_s": 7.69, "states_per_eV_and_atom": 0.439}, "r²SCAN with spin–orbit coupling": {"rho_lambda_1e-16_ohm_m2": 8.89, "ballistic_conductance_1e15_S_m2": {"(001)": 0.799, "(110)": 0.86, "(111)": 0.875, "mean over all planes": 0.844}, "area_of_both_spins_per_A2": 34.4, "mean_speed_1e5_m_s": 7.61, "states_per_eV_and_atom": 0.458}, "LAK": {"rho_lambda_1e-16_ohm_m2": 8.79, "ballistic_conductance_1e15_S_m2": {"(001)": 0.804, "(110)": 0.875, "(111)": 0.881, "mean over all planes": 0.853}, "area_of_both_spins_per_A2": 34.8, "mean_speed_1e5_m_s": 8.6, "states_per_eV_and_atom": 0.382}, "TASK": {"rho_lambda_1e-16_ohm_m2": 8.71, "ballistic_conductance_1e15_S_m2": {"(001)": 0.811, "(110)": 0.884, "(111)": 0.888, "mean over all planes": 0.861}, "area_of_both_spins_per_A2": 35.1, "mean_speed_1e5_m_s": 9.04, "states_per_eV_and_atom": 0.369}, "HSE06": {"rho_lambda_1e-16_ohm_m2": 9.48, "ballistic_conductance_1e15_S_m2": {"(001)": 0.744, "(110)": 0.807, "(111)": 0.835, "mean over all planes": 0.791}, "area_of_both_spins_per_A2": 32.2, "mean_speed_1e5_m_s": 11.1, "states_per_eV_and_atom": 0.249}, "r²SCAN in VASP": {"rho_lambda_1e-16_ohm_m2": 8.54, "ballistic_conductance_1e15_S_m2": {"(001)": 0.822, "(110)": 0.884, "(111)": 0.876, "mean over all planes": 0.878}, "area_of_both_spins_per_A2": 35.8, "mean_speed_1e5_m_s": 7.94, "states_per_eV_and_atom": 0.473}}, "mean_rho_lambda": {"range_across_methods_as_percent_of_their_mean": 11.0, "over_copper's_in_the_same_functional": {"r²SCAN": 1.34, "PBEsol": 1.32, "RPBE": 1.33, "r²SCAN with spin–orbit coupling": 1.35, "LAK": 1.33, "TASK": 1.33, "HSE06": 1.44, "r²SCAN in VASP": 1.3}}, "sheets_in_r²SCAN_at_0_K_with_at_least_1_percent_of_the_area": [{"copies": 1, "form": "closed, around holes", "percent_of_the_area": 98.0, "mean_speed_1e5_m_s": 8.31}, {"copies": 1, "form": "closed, around electrons", "percent_of_the_area": 1.6, "mean_speed_1e5_m_s": 7.98}], "percent_of_the_projected_states_within_0.1_eV_of_the_Fermi_level_in_r²SCAN": {"Pt s": 3, "Pt p": 3, "Pt d": 17, "Cu s": 28, "Cu p": 7, "Cu d": 42}, "run_times": ["r²SCAN relaxation of the crystal, with a search for lower electronic states, in our DFT code (4 atoms): 50 s on 32 vCPUs (Intel Xeon).", "PBEsol relaxation of the crystal, with a search for lower electronic states, in our DFT code (4 atoms): 12 s on 32 vCPUs (AMD EPYC).", "RPBE relaxation of the crystal, with a search for lower electronic states, in our DFT code (4 atoms): 24 s on 32 vCPUs (AMD EPYC 9755).", "r²SCAN Fermi surface, in our DFT code (4 atoms): 10 s on 16 vCPUs (Intel Xeon 6975P-C).", "PBEsol Fermi surface, in our DFT code (4 atoms): 13 s on 16 vCPUs (Intel Xeon).", "RPBE Fermi surface, in our DFT code (4 atoms): 4 s on 16 vCPUs (AMD EPYC 9R45).", "r²SCAN with spin–orbit coupling Fermi surface, in our DFT code (4 atoms): 21 s on 16 vCPUs (Intel Xeon).", "LAK Fermi surface, in our DFT code (4 atoms): 21 s on 16 vCPUs (Intel Xeon).", "TASK Fermi surface, in our DFT code (4 atoms): 7 s on 16 vCPUs (AMD EPYC).", "HSE06 Fermi surface, in our DFT code (4 atoms): 20 s on 16 vCPUs (AMD EPYC 9755)."]}